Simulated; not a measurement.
{"reaction": "Rh(CH2CHCH2)3 + HCOOH → Rh(CH2CHCH2)2(HCOO) + CH3CHCH2", "what": "Protolysis in the gas: the HCOO of HCOOH takes the place of CH2CHCH2 on Rh, and that leaves with its H.", "abbreviations": {"CH2CHCH2": "allyl", "HCOO": "formate"}, "about": "One reaction of two uncharged molecules in the gas. The first is a precursor for atomic layer or chemical vapour deposition, a fragment of one or the product of its earlier exchanges, and the other a co-reactant, etchant, by-product or radical that it may meet. Such reactions run where doses overlap, and are only analogues of those on a surface. The reaction was listed by rule, so the same pair may react faster in another way, and its molecules may never have been made. Each is taken as a monomer, though some, such as BH3 and many of Al's, dimerise. Formulas show which atoms are joined, and no multiple bonds.", "method": {"program": "PySCF 2.15.1, in Gaussian basis sets with density fitting. Elements beyond Kr have scalar-relativistic core potentials, and lighter ones no relativity.", "search": "The learned potential OrbMol-v2 searched each molecule's shapes, conformers and spins. It sought the path from random guesses with the bonds half made, and by drawing the free molecules together, and followed each saddle down on both sides. Isomers of one complex are taken to interconvert freely.", "structures": "The lowest few forms of each molecule and the lowest path's saddles were relaxed in ωB97X-D3(BJ), in def2-TZVP with def2-SVP on C and H. So were that path's intermediates, and the reactants' complex and the deepest one where the potential binds them by over 34 kJ/mol, in one whole spin. That functional also gave the harmonic vibrations (by finite differences), the dipoles, the Mayer bond orders and the Hirshfeld charges, whose free atoms are spherical, spin-restricted Hartree–Fock ones.", "energies": "Single points on those structures in def2-TZVPD, with no counterpoise correction. ωB97M-V is the main method, and each molecule has the spin that is lowest in it. Open shells are unrestricted, and so is a singlet saddle, pair's complex or molecule with a partly filled d shell, where ωB97X-D3(BJ) finds that lower. Those states were tested for stability only in that functional, from which the others start. The d⁰ molecules of Cr, Ru and Os were tested too, unless a doubt says otherwise, but are taken as open shells only where all four functionals prefer that by 8 kJ/mol or more, since exact exchange favours it. Other singlet molecules are restricted and untested. r²SCAN has no exact exchange, and usually puts barriers too low. Spin–orbit coupling is left out, but for the levels of free O, OH and halogen atoms, which are from separate first-order PBE0 runs in our DFT code.", "thermal_terms": "Ideal gases at 1 bar, of rigid rotors with unscaled harmonic vibrations, each in one conformer. The entropy of modes under about 100 cm⁻¹ is damped by Grimme's formula. All the methods share these terms.", "rates": "Transition-state theory from the free reactants over each saddle, with Eckart's tunnelling. That is in series with their meeting, as hard spheres 5 Å across, and with the products' parting, by detailed balance with such a meeting (or for a single product, with its falling apart at kT/h). They're forward rates, in the limit of high pressure, with any complex in a steady state. An error of 10 kJ/mol changes one eightfold at 300 °C. The shared entropies' error can be tenfold too, and isn't in the spread."}, "known_errors": ["Against measurements on small molecules, ωB97M-V missed three of our five marks. Its reaction enthalpies are off by 7 kJ/mol on average (8%) in 27 cases with no transition metal, which passed, and by 20 (24%) in 14 with one, which missed. Its 16 rates of abstraction are off threefold on average, which passed. Its 12 other rates are off twentyfold, and their changes between like cases by 106%, which missed. The worst are its only two of transition metals: Ti(NMe2)4 with NH3 is ten million times too slow, for no known reason, and Fe(CO)4 with H2, which changes spin, 20,000 times too fast. Its 20 activation energies are off by 7 kJ/mol (42%), which missed. In that order CCSD(T), which lacks that Ti case, is off by 6%, 16%, elevenfold, eightfold and 21%. Four more cases have no calculated rate. Nearly all the rates are of silanes and germanes, and none is of Mo, W, Ru, Rh or Ir, nor of an exchange between centres, a silylation, an addition to an oxo or a transfer of O.", "In 47 random cases with a rate, most of them small, a separate search from other random starts gave one over ten times higher in 1 (2%), by 300,000 times, and over ten times lower in 2.", "DFT refines only the potential's lowest saddle for a stage, unless that fails. "], "molecules": {"Rh(CH2CHCH2)3": {"spin": "singlet", "reacting_bonds": ["Rh–C 2.13 Å, order 0.49; summed over that group's 3 donor atoms, 1.77"], "charges_e": ["Rh +0.39"], "dipole_D": 0.42, "symmetry_number": 1}, "HCOOH": {"spin": "singlet", "reacting_bonds": ["H–O 0.97 Å, order 0.95"], "dipole_D": 1.52, "symmetry_number": 1}, "Rh(CH2CHCH2)2(HCOO)": {"spin": "singlet", "reacting_bonds": ["Rh–O 2.21 Å, order 0.39; summed over that group's 2 donor atoms, 0.77"], "charges_e": ["Rh +0.44"], "dipole_D": 2.96, "symmetry_number": 2}, "CH3CHCH2": {"spin": "singlet", "reacting_bonds": ["H–C 1.10 Å, order 0.96"], "dipole_D": 0.39, "symmetry_number": 1}}, "reaction_enthalpy_at_298_K_kJ_mol": {"ωB97M-V": -44.5, "PW6B95-D3(BJ)": -44.6, "PBE0-D3(BJ)": -33.1, "r²SCAN-D4": -46.5, "range": "13.4 kJ/mol, 32% of their mean size", "signs": "agree"}, "of_which_zero_point_kJ_mol": -2.6, "reaction_entropy_at_298_K_J_mol_K": 10.6, "ωB97M-V_reaction_free_energy_at_1_bar_kJ_mol": {"100 °C": -48.4, "200 °C": -49.2, "300 °C": -50.0, "400 °C": -50.7}, "paths": [{"whole_spin": "singlet", "tries": 256, "path": "The lowest found. A lower one may exist.", "stages": [{"saddle_between": "the reactants' complex and the products' complex, by descents on the potential, whose saddle is like this one", "imaginary_mode_cm-1": "1292i", "enthalpy_over_the_free_reactants_at_298_K_kJ_mol": {"ωB97M-V": 49.9, "PW6B95-D3(BJ)": 54.2, "PBE0-D3(BJ)": 49.1, "r²SCAN-D4": 39.4, "range": "14.8 kJ/mol, 31% of their mean size", "signs": "agree"}, "of_which_zero_point_kJ_mol": -7.5, "entropy_at_298_K_J_mol_K": -174.4, "parting": ["Rh–C 2.35 Å, order 0.46; summed over that group's 3 donor atoms, 0.48", "H–O 1.22 Å, order 0.47"], "forming": ["Rh–O 2.20 Å, order 0.33; summed over that group's 2 donor atoms, 0.36", "H–C 1.47 Å, order 0.37"], "charge_on_the_first_reactants_atoms_e": 0.12, "structure_Å": "Rh 0.00 0.00 0.00; C -0.55 2.10 0.26; H -0.06 2.86 -0.35; H -1.64 2.04 0.18; C 0.11 1.62 1.40; H 1.13 1.97 1.61; C -0.38 0.45 2.05; H -1.45 0.29 2.14; H 0.23 0.02 2.85; C 2.06 -0.31 0.14; H 2.65 0.28 0.86; H 2.48 -0.32 -0.88; C 1.39 -1.48 0.62; H 1.36 -1.70 1.69; C 0.51 -2.12 -0.26; H 0.76 -2.19 -1.32; H -0.18 -2.87 0.13; C 2.30 -0.64 -3.47; H 3.02 0.06 -3.03; H 2.69 -1.41 -4.14; C 0.99 -0.54 -3.21; H 0.32 -1.26 -3.70; C 0.33 0.43 -2.29; H -0.43 1.01 -2.83; H 1.06 1.16 -1.93; O -2.18 -0.32 -0.06; C -2.58 -0.82 -1.13; H -3.64 -1.13 -1.20; O -1.86 -1.01 -2.16; H -0.82 -0.42 -1.93"}], "lowest_complexes_found": [{"what": "the products' complex", "enthalpy_over_the_free_reactants_at_298_K_kJ_mol": {"ωB97M-V": -59.4, "PW6B95-D3(BJ)": -60.4, "PBE0-D3(BJ)": -46.9, "r²SCAN-D4": -58.9, "range": "13.5 kJ/mol, 24% of their mean size", "signs": "agree"}, "entropy_at_298_K_J_mol_K": -135.9, "parting": ["Rh–C 4.12 Å, order 0.00", "H–O 2.50 Å, order 0.00"], "forming": ["Rh–O 2.22 Å, order 0.38; summed over that group's 2 donor atoms, 0.77", "H–C 1.10 Å, order 0.96"], "charge_on_the_first_reactants_atoms_e": 0.34}, {"what": "the reactants' complex", "enthalpy_over_the_free_reactants_at_298_K_kJ_mol": {"ωB97M-V": -31.8, "PW6B95-D3(BJ)": -30.4, "PBE0-D3(BJ)": -30.6, "r²SCAN-D4": -31.3, "range": "1.4 kJ/mol, 5% of their mean size", "signs": "agree"}, "entropy_at_298_K_J_mol_K": -158.8, "parting": ["Rh–C 2.13 Å, order 0.49; summed over that group's 3 donor atoms, 1.79", "H–O 0.99 Å, order 0.87"], "forming": ["Rh–O 3.59 Å, order 0.00", "H–C 2.41 Å, order 0.03"], "charge_on_the_first_reactants_atoms_e": 0.05}]}], "rates": {"°C": [100, 200, 300, 400], "log10_rate_constant_cm3_per_molecule_and_s": {"ωB97M-V": [-22.0, -20.6, -19.7, -18.9], "PW6B95-D3(BJ)": [-22.6, -21.1, -20.1, -19.3], "PBE0-D3(BJ)": [-21.9, -20.6, -19.6, -18.9], "r²SCAN-D4": [-20.6, -19.5, -18.7, -18.1], "range": [2.0, 1.6, 1.4, 1.2]}, "ωB97M-V_log10_chance_per_collision": [-12.6, -11.3, -10.3, -9.6], "ωB97M-V_limited_at_300_°C_by": "a saddle", "ωB97M-V_tunnelling_factor_at_the_highest_saddle": [3.4, 2.0, 1.6, 1.4]}, "doubts": ["Some of these results are doubtful; see the notes after them."], "notes_on_the_results": {"doubts": ["On the potential the singlet saddle's descent towards the reactants stops in a strained form, about 26 kJ/mol over them. The way between the two wasn't sought, so the barrier may be higher."]}, "run_times": ["search over shapes, conformers and spins, with the learned potential OrbMol-v2 (25 atoms): 241 s on 16 vCPUs (AMD EPYC).", "ωB97X-D3(BJ) relaxations and vibrations, and single points in four functionals, in PySCF, 2 runs (21 to 25 atoms): 2,043 to 2,402 s each on 8 vCPUs (AMD EPYC).", "search over shapes, conformers and spins, with the learned potential OrbMol-v2, 3 runs (5 to 21 atoms): 21 to 138 s each on 4 vCPUs (AMD EPYC, Intel Xeon).", "ωB97X-D3(BJ) relaxations and vibrations, and single points in four functionals, in PySCF, 2 runs (5 to 9 atoms): 63 to 117 s each on 4 vCPUs (AMD EPYC).", "search for a reaction's path, with the learned potential OrbMol-v2, 2 runs (30 atoms): 1,210 to 2,096 s each on 16 vCPUs (AMD EPYC, Intel Xeon).", "ωB97X-D3(BJ) saddle search and vibrations, and single points in four functionals, in PySCF (30 atoms): 2,933 s on 16 vCPUs (AMD EPYC).", "ωB97X-D3(BJ) relaxation of a complex, its vibrations, and single points in four functionals, in PySCF, 2 runs (30 atoms): 3,004 to 3,100 s each on 16 vCPUs (AMD EPYC, Intel Xeon)."]}